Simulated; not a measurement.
{"kind": "the pinning of a ferroelectric domain wall by a point defect", "material": "Hf₀.₅Zr₀.₅O₂ (ordered, in planes that alternate along c)", "phase": "the polar orthorhombic phase (Pca2₁), with its long axis a, its polar and spacer layers of oxygen stacked along b, and its polar axis c. Its non-polar parent is taken as the cubic fluorite", "condition": "a bulk crystal strained across its polar axis, by −2% in both directions, with c relaxed, as in a film", "wall": "180° wall on (010), with the tetragonal pattern kept and the polar layers in register", "domains": "B is A under the operation (−a,b,−c) about a cation's site of the cubic fluorite. The tetragonal pattern is the oxygen columns' alternating shift along a.", "route": "As the wall moves, each oxygen stays within its own tetrahedron of cations.", "defect": "a vacancy of O, with a charge of +2", "site": "at (0.25, 0.75, 0.25) of the non-polar parent's cell. The oxygen's site has 3 cation neighbours in A and 3 in B", "method": "Plane-wave PAW DFT at 0 K, with no applied field and no zero-point energy, in the DFT code, whose builds are named with the runs below. The main method is r²SCAN+rVV10, on whose forces the structures were relaxed. The periodic cell has 264 sites and two walls, and is 54 Å long. Its vectors are held at the clean cell's, midway through a step. The defect repeats every 7.3 Å along the wall, one to 53 Å², and every energy is for that area. A uniform background balances its charge, with no correction. Its images make a charged sheet, whose field can attract a wall that is more polarisable than a domain. One wall was put at 4 places, 4.9 Å apart. At each, the defect began on its own site, wherever the switching had carried that, and its diffusion wasn't searched. Deep in a domain the defect lies 14.8 Å or more from either wall. Each time DFT relaxed it, the learned potential PET-MAD then relaxed 11 shaken copies, and DFT tried the lowest other forms that it found, and those from the wall's other places, if any. PET-MAD also relaxed up to 21 starts each time with one nearby oxygen moved by about 1 Å. DFT tried up to three low forms from those, and any like forms from the other places, short of a hop, which lowered none of the structures. Switching carries the defect along, and a wall that leaves it behind wasn't calculated. A wall's stated distance leaves out any slide or lean of under a fifth of a step. At its lowest place, the host's moves and any empty site count from a clean cell whose wall lies only about there, which can shift them by 0.1 Å or more. A climbing elastic band joins each place to the next. It began on the clean wall's path, and on another too where PET-MAD found a lower one from other orders of the moving rows. The values in r²SCAN, PBEsol, LDA and HSE06 are single points on the main method's structures, stretched to each one's own lattice, which tend to agree better than separate relaxations would. At this wall the LDA can favour the form halfway through a step, where it usually has no point. So its barriers, which count from a band's ends, can lie far under its highest climbs, as they did by 21 to 69% in three alloys that are rich in Zr. The DFT code's energies are on a shifted 2×2×1 k-mesh, at a cutoff of 540 eV (510 in HSE06). Its search for lower electronic states was on for each of those points, which were closed shells, without spin.", "no_result": "Even from the middle of a domain the defect moved a wall or reversed distant rows, so this cell has no state to measure its binding from.", "run_times": ["r²SCAN+rVV10 relaxation of the unit cell, with starts or steps proposed by the learned potential PET-MAD, and its Berry phases, 2 runs (12 atoms): 55 to 97 s each on 8 vCPUs (AMD EPYC).", "r²SCAN+rVV10 relaxations and elastic bands of a clean wall in the DFT code, with starts or steps proposed by the learned potential PET-MAD and a rough term for long-range fields (132 atoms): 8,440 s on 16 vCPUs (Intel Xeon).", "r²SCAN+rVV10 single points, with a search for lower electronic states, 3 runs (132 to 264 atoms): 1,267 to 2,733 s each on 16 vCPUs (AMD EPYC, Intel Xeon).", "r²SCAN+rVV10 relaxations and elastic bands of the clean wall in the defect's cell, in the DFT code, with starts or steps proposed by the learned potential PET-MAD (264 atoms): 3,837 s on 32 vCPUs (AMD EPYC).", "r²SCAN+rVV10 relaxations of the defect with the wall at one place, in the DFT code, with starts or steps proposed by the learned potential PET-MAD, 6 runs (263 atoms): 1,043 to 5,238 s each on 16 vCPUs (AMD EPYC, Intel Xeon).", "r²SCAN+rVV10 relaxations, where the defect's forms at the wall's places differed, from each other's (263 atoms): 12,760 s on 16 vCPUs (Intel Xeon).", "a search by the learned potential PET-MAD for forms of the defect with one anion moved far, and r²SCAN+rVV10 relaxations in the DFT code of any low ones, 6 runs: 104 to 386 s each on 16 vCPUs (Intel Xeon).", "r²SCAN relaxation of the unit cell, with starts or steps proposed by the learned potential PET-MAD, and its Berry phases, 2 runs (12 atoms): 61 to 68 s each on 8 vCPUs (AMD EPYC).", "r²SCAN single points, with a search for lower electronic states, 2 runs (263 to 264 atoms): 1,284 to 1,725 s each on 16 vCPUs (AMD EPYC, Intel Xeon).", "PBEsol relaxation of the unit cell, with starts or steps proposed by the learned potential PET-MAD, and its Berry phases, 2 runs (12 atoms): 62 to 100 s each on 8 vCPUs (AMD EPYC).", "PBEsol single points, with a search for lower electronic states, 2 runs (263 to 264 atoms): 335 to 1,030 s each on 16 vCPUs (AMD EPYC, Intel Xeon).", "LDA relaxation of the unit cell, with starts or steps proposed by the learned potential PET-MAD, and its Berry phases, 2 runs (12 atoms): 55 to 111 s each on 8 vCPUs (AMD EPYC).", "LDA single points, with a search for lower electronic states, 2 runs (263 to 264 atoms): 437 to 473 s each on 16 vCPUs (AMD EPYC, Intel Xeon).", "HSE06 relaxation of the unit cell, with starts or steps proposed by the learned potential PET-MAD, 2 runs (12 atoms): 60 to 75 s each on 8 vCPUs (AMD EPYC).", "HSE06 single points, with a search for lower electronic states, 2 runs (263 to 264 atoms): 130 to 218 s each on one H100."]}